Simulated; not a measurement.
{"formula": "YCu6O8Br", "space_group": "Fm-3m", "property": "plasma frequency and Fermi velocity", "method": {"name": "r²SCAN", "program": "The DFT code and BoltzTraP2 26.3.1", "known_error": "In our tests on 28 metals, its plasma frequencies missed the measured ones by 13% in the median and were mostly too high, most of all in the magnets Fe and FeSn, at 1.7 and 2.6 times the measured."}, "notes": ["BoltzTraP2 interpolated the bands from 428 irreducible k-points. The sums over the Fermi surface are at 300 K, without spin–orbit coupling, averaged over magnetic domains. The plasma frequency is Drude's, unscreened. All electrons are taken to have one mean free path λ, which isn't calculated. Correlations that make electrons heavier are left out.", "These are the figures of the magnetic order that is given, and can change much with that order.", "The remaining notes are on the crystal's structure and ground state.", "Without a U, r²SCAN can turn an insulating oxide or halide with moments into a metal.", "r²SCAN can give a metal moments that are too large, or that the real one lacks, and can choose the wrong order."], "caution": "The crystal's structure or ground state is in some doubt; see the notes after the results.", "values": {"plasma_frequency_eV": 1.29, "rms_fermi_velocity_1e5_m_per_s": 2.65, "resistivity_times_mean_free_path_1e-16_ohm_m2": 80.1, "spin_polarisation_of_current_percent": 100}, "structure": {"cell": {"a": 9.197}, "sites": [["Y", "4a", 0, 0, 0], ["Cu", "24d", 0, 0.25, 0.25], ["Br", "4b", 0.5, 0.5, 0.5], ["O", "32f", 0.1446, 0.1446, 0.1446]], "relaxed_in": "r²SCAN", "starting_structure": "a guess, made by putting other elements into another crystal's structure, and relaxing or resizing it with learned potentials"}, "ground_state": {"method": "r²SCAN", "program": "dft", "energy_above_hull_meV_per_atom": 0, "magnetic_order": "ferrimagnetic"}, "notes_on_the_results": {"notes": ["The mean plasma frequency is 1.29 eV for the majority spin and 0.03 eV for the minority spin, which add in squares. In these sums the two spins have 0.11 and 0.00 states per eV and atom. With one relaxation time, the current's spin polarisation is 100%, in favour of the majority spin.", "The remaining notes are on the crystal's structure and ground state.", "In its magnetic order, a distortion strains the crystal by up to 0.3% and shifts atoms by up to 0.03 Å, which is averaged out in the structure that is given."]}, "run_times": {"this_property": ["r²SCAN single point with band energies, 5 runs (16 atoms, 8×8×8 k-mesh, spin-polarised): from 27 s (bands at 64 k-points) to 1.8 min (bands at 320 k-points) on 16 vCPUs, summing to 4.4 min.", "BoltzTraP2, band interpolation and Boltzmann transport, 3 runs (16 atoms, 8 bands): from 4 s (64 irreducible k-points) to 4 s (428 irreducible k-points) on 4 vCPUs (Intel Xeon), summing to 12 s.", "Together these used 71 vCPU-minutes."]}}